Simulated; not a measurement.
{"property": "segregation of a dopant, solute or vacancy to a planar fault", "host": "GaN", "host_structure": "wurtzite", "fault": "prismatic stacking fault on (1 1 -2 0), with a shift of 1/2[1 -1 0 1]", "guest": "O on a site of N, at a charge of +1", "series": ["Guests on sites of N at the prismatic stacking fault on (1 1 -2 0), with a shift of 1/2[1 -1 0 1] in wurtzite GaN"], "definition": "A segregation energy is that of the cell with the guest at a site, less that with it at the reference, 12.0 Å from the fault's middle. A negative one means that the fault binds the guest. The cell has a uniform background of opposite charge, and no free carriers. The record is for this charge alone, which needn't be the stable one.", "method": "r²SCAN, with plane waves and PAW, in a fixed periodic cell of 240 sites, in which the faults lie 24 Å apart and the guest 10.4 Å from its images. The learned potential PET-MAD, which knows no charge, relaxed 24 starts, with the guest or its neighbours pushed off each site. r²SCAN relaxed every atom, from each ideal site, shaken and without symmetry. The plane waves faded out smoothly about a cutoff of 540 eV, with Gaussian smearing of 0.01 eV, and energies are taken to zero width. The k-mesh was 2×2×1, shifted off Γ. The DFT code's search for lower electronic states ran on each final structure, and included magnetic ones. HSE06 and PBEsol repeated the main sites as single points on r²SCAN's structures, at 510 and 510 eV. The structures were scaled by 1.000 for PBEsol, which brings the pure host to that functional's own volume. There is no spin–orbit coupling, and no vibration or temperature. Neighbours are listed out to 2.37 Å, or to 1.22 times the nearest one's distance if that is more.", "known_errors": "No segregation energy has been checked against a measurement. Wider or longer cells moved ten guests' energies by 0.003 eV (3%) on average, and at most by 0.019. A search with about three times the starts, and harder shakes, changed one of 32 cases drawn at random by over 0.01 eV: an interstitial H, by 0.08. None of those guests had a lone pair.", "segregation_energy_on_the_site_nearest_the_fault's_middle_eV": {"r2SCAN": -0.319, "HSE06": -0.326, "PBEsol": -0.311}, "agreement": "The methods agree on the sign. They span 0.015, or 5% of their mean size.", "sites": [{"height_ang": -0.92, "segregation_energy_eV": {"r2SCAN": -0.319, "HSE06": -0.326, "PBEsol": -0.311}, "r2SCAN": {"without_the_guest": {"neighbours_ang": "1 Ga at 1.902, 1 Ga at 1.942, 1 Ga at 1.960, 1 Ga at 2.017", "bader_charge_e": -1.67}, "neighbours_ang": "1 Ga at 1.952, 1 Ga at 2.007, 1 Ga at 2.052, 1 Ga at 2.160", "move_off_the_site_ang": 0.02, "bader_charge_e": -1.35, "gap_on_a_mesh_that_misses_the_band_edges_eV": 3.03}}, {"height_ang": -2.49, "segregation_energy_eV": {"r2SCAN": 0.065, "HSE06": 0.069, "PBEsol": 0.058}, "r2SCAN": {"without_the_guest": {"neighbours_ang": "1 Ga at 1.914, 1 Ga at 1.936, 2 Ga at 1.947", "bader_charge_e": -1.66}, "neighbours_ang": "1 Ga at 1.970, 1 Ga at 2.017, 1 Ga at 2.030, 1 Ga at 2.040", "move_off_the_site_ang": 0.01, "bader_charge_e": -1.34, "gap_on_a_mesh_that_misses_the_band_edges_eV": 3.0}}, {"height_ang": -4.07, "segregation_energy_eV": {"r2SCAN": -0.023}, "r2SCAN": {"without_the_guest": {"neighbours_ang": "2 Ga at 1.944, 2 Ga at 1.953", "bader_charge_e": -1.67}, "neighbours_ang": "2 Ga at 2.022, 1 Ga at 2.034, 1 Ga at 2.053", "move_off_the_site_ang": 0.01, "bader_charge_e": -1.35, "gap_on_a_mesh_that_misses_the_band_edges_eV": 3.01}}, {"height_ang": -5.66, "segregation_energy_eV": {"r2SCAN": 0.004}, "r2SCAN": {"without_the_guest": {"neighbours_ang": "3 Ga at 1.946, 1 Ga at 1.954", "bader_charge_e": -1.67}, "neighbours_ang": "3 Ga at 2.029, 1 Ga at 2.041", "move_off_the_site_ang": 0.01, "bader_charge_e": -1.35, "gap_on_a_mesh_that_misses_the_band_edges_eV": 3.0}}, {"height_ang": -10.44, "segregation_energy_eV": {"r2SCAN": 0.0}, "r2SCAN": {"without_the_guest": {"neighbours_ang": "3 Ga at 1.946, 1 Ga at 1.953", "bader_charge_e": -1.67}, "neighbours_ang": "3 Ga at 2.029, 1 Ga at 2.040", "move_off_the_site_ang": 0.01, "bader_charge_e": -1.35, "gap_on_a_mesh_that_misses_the_band_edges_eV": 2.96}}, {"height_ang": 12.03, "role": "the reference", "stands_at_eV": 0.0, "r2SCAN": {"without_the_guest": {"neighbours_ang": "3 Ga at 1.946, 1 Ga at 1.953", "bader_charge_e": -1.67}, "neighbours_ang": "3 Ga at 2.029, 1 Ga at 2.040", "move_off_the_site_ang": 0.01, "bader_charge_e": -1.35, "gap_on_a_mesh_that_misses_the_band_edges_eV": 2.96}}], "clean_fault_r2SCAN": {"energy_mJ_per_m2": 1021, "expansion_along_the_normal_ang": 0.185, "volume_for_each_site_ang3": 11.47}, "perfect_crystal_r2SCAN": {"space_group": "P6_3mc (186)", "unstrained_cell_to_which_the_indices_refer": {"a_ang": 3.184, "b_ang": 3.184, "c_ang": 5.184, "alpha": 90.0, "beta": 90.0, "gamma": 120.0}, "bulk_modulus_at_fixed_shape_and_sites_GPa": 197, "unstrained_gap_eV": 2.37}, "structures_r2SCAN": {"about": "The atoms are those nearest the guest, in Å from it, with z along the fault's normal.", "cell_ang": [[10.369, 0.0, 0.0], [0.0, 11.029, 0.0], [-2.592, 0.0, 24.063]], "at_a_height_of_-0.92_ang": ["O 0.000 0.000 0.000", "Ga -0.684 0.889 -1.598", "Ga 2.007 -0.051 0.003", "Ga -0.696 -0.091 1.928", "Ga -0.707 -2.041 0.037", "N -0.018 -1.934 1.829", "N -0.023 2.682 -1.537", "N 2.552 0.851 -1.558", "N -0.031 -0.068 -3.128", "N -2.605 0.840 -1.545", "N 2.557 0.001 1.851", "N -2.605 0.000 1.844", "N -0.026 -2.810 -1.545", "N 2.562 -1.951 0.006", "Ga -3.271 -0.050 0.005", "N -2.616 -1.964 0.013", "Ga 1.940 -1.917 1.864", "N -0.023 0.854 3.418"], "at_the_reference": ["O 0.000 0.000 0.000", "Ga -0.664 -1.915 0.000", "Ga -0.664 0.958 1.662", "Ga -0.664 0.958 -1.662", "Ga 2.040 0.000 0.000", "N 2.577 0.918 1.591", "N 2.577 0.918 -1.591", "N 2.577 -1.838 0.000", "N -2.587 0.915 1.584", "N -2.587 0.915 -1.584", "N -2.587 -1.830 0.000", "N 0.003 -2.745 1.591", "N 0.004 -0.006 3.172", "N 0.004 -0.006 -3.172", "N 0.003 -2.745 -1.591", "N 0.003 2.752 1.581", "N 0.003 2.752 -1.581", "Ga -3.242 0.000 0.000"]}, "run_times": ["r²SCAN relaxation of the perfect crystal, in the DFT code (4 atoms): 12 s on 8 vCPUs (AMD EPYC).", "a search of a boundary's structures on the learned potential PET-MAD (60 atoms): 46 s on 16 vCPUs (AMD EPYC).", "r²SCAN relaxation of a fault, with single points of it and of the perfect crystal, in the DFT code (60 atoms): 368 s on 16 vCPUs (AMD EPYC).", "a search of a guest's sites and forms on the learned potential PET-MAD (240 atoms): 113 s on 16 vCPUs (AMD EPYC).", "r²SCAN runs of the wide cell without a guest, in the DFT code, 2 runs (240 atoms): 21 to 142 s each on 16 vCPUs (AMD EPYC).", "r²SCAN relaxation and single point of a guest at one site, in the DFT code, 6 runs (240 atoms): 784 to 1,768 s each on 16 vCPUs (Intel Xeon).", "HSE06 single points on r²SCAN's structures, in the DFT code (240 atoms): 84 s on one H100.", "PBEsol search for the perfect crystal's volume, in the DFT code (4 atoms): 4 s on 8 vCPUs (AMD EPYC).", "PBEsol single points on r²SCAN's structures, in the DFT code, 3 runs (240 atoms): 254 to 748 s each on 16 vCPUs (Intel Xeon, Intel Xeon 6975P-C)."]}